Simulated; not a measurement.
{"subject": "a clean grain boundary", "material": "NiSi (MnP type)", "boundary": "(110) twin boundary", "method": "Plane-wave PAW DFT in our DFT code, at 0 K, without vibrations or spin–orbit coupling. The cell is a periodic bicrystal of 72 atoms, with two equivalent boundaries about 13 Å apart. r²SCAN relaxed its atoms (to 0.01 eV/Å, from a shaken start in place of the program's test for saddles) and its third vector, with the other two held at r²SCAN's bulk lattice. The boundary's energy is the bicrystal's excess over the perfect crystal, on the same k-points in the plane. The work of separation is the energy to part one boundary into two faces in the same repeat, so it has no plastic work and no larger reconstruction. The faces are as the cut leaves them, and may keep part of the boundary. r²SCAN relaxed the faces on a coarser mesh, and their energy is on the bicrystal's. The values in PBEsol and RPBE are single points on r²SCAN's structures, scaled evenly to each method's own bulk volume. The bicrystal's mesh has 96 k-points, a Gaussian smearing of 0.15 eV is extrapolated to none, and the smooth cutoff's middle is 480 eV in r²SCAN, 450 eV in PBEsol and 450 eV in RPBE. The search for lower electronic states was on for these energies.", "search": "Potentials only proposed the structures. 999 trials, many with annealing, varied the grains' slide and the boundary's number of atoms, in repeats of up to 2 coincidence cells, at the crystal's own composition. Most ran on the learned potential NEP89, and the learned potential PET-MAD ranked the best. The first two searches, which were independent, ended on the same energy. No other form came close on the potential, and r²SCAN relaxed this one. The cut is the weakest that the potential found among 70 flat and wavy ones, with the two weakest compared in r²SCAN.", "lab_check": "Our energies of conducting compounds' boundaries have no lab check, as we found no usable measurement.", "our_tests": "These are of samples from all our crystals. Of 62 boundaries searched again, about three times as long and from other seeds, 4 fell by 3 to 5% in energy and no other by over 1%. In 30, grains 1.7 times as thick changed the energy by 1.3% on average (at most 6.5%), and the excess volume by 0.03 Å (10% of its mean). Relaxing 13 again, with no symmetry and the program's own tolerances and test for saddles, left 12 within 0.5%, while one grain of the other transformed. On six, VASP's r²SCAN was within 3% of our DFT code's in the work of separation, and in the energy within 4%, or 0.003 J/m² for a twin of 0.02.", "doubts": ["Its work of separation is an upper bound, as a larger repeat or a further search may find a weaker cut."], "geometry": {"relation": "The upper grain is the lower one turned by 180° about the boundary's normal.", "disorientation_deg": 67, "lower_grain's_directions": {"x": "[001]", "y": "[1-10]"}, "r²SCAN_lattice_constants_A": [5.111, 3.345, 5.569], "space_group": "Pnma", "in_series": ["twins by 180° about the boundary's normal"]}, "boundary_energy_J_m2": {"r²SCAN": 0.647, "PBEsol": 0.6, "RPBE": 0.546}, "work_of_separation_J_m2": {"r²SCAN": 3.24, "PBEsol": 3.63, "RPBE": 2.59}, "agreement": "The methods agree on the sign of the boundary's energy, and span 16% of r²SCAN's value. The methods agree on the sign of the work of separation, and span 32% of r²SCAN's value.", "r²SCAN_form": {"about": "A bond joins unlike atoms within 2.94 Å, so any between like atoms go uncounted. An atom is disturbed if its nearest shells, of twelve or more atoms, lie, as a root mean square, over a tenth of the shortest bond from their places in either grain. A hole's radius is the distance from its middle to the nearest nucleus. Counts are for one boundary.", "excess_volume_A3_per_A2": -0.05, "repeat_in_coincidence_cells": 1, "repeat's_area_A2": 34.0, "the_boundary's_plane_is": "a glide plane", "disturbed_atoms_per_nm2": 35.3, "net_bonds_missing_per_nm2": 0.0, "bonds_cut_in_separation_per_nm2": 26.5, "shortest_distances_A": {"bicrystal": {"Ni–Ni": 2.6, "Ni–Si": 2.25, "Si–Si": 2.5}, "bulk": {"Ni–Ni": 2.64, "Ni–Si": 2.26, "Si–Si": 2.65}}, "roomiest_hole's_radius_A": {"bicrystal": 1.94, "bulk": 1.93}}, "r²SCAN_sites": {"about": "The 6 most disturbed of the boundary's unlike sites, and then the bulk's.", "columns": ["element", "height_over_the_boundary_A", "in_each_repeat", "bonds", "shortest_bond_A", "mean_bond_A", "voronoi_volume_A3", "bader_charge_e"], "rows": [["Ni", 0.01, 2, 6, 2.28, 2.32, 11.2, -0.6], ["Si", 0.97, 2, 5, 2.28, 2.3, 12.1, 0.47], ["Si", 0.41, 2, 7, 2.31, 2.44, 11.8, 0.44], ["Ni", 1.33, 2, 6, 2.28, 2.38, 11.4, -0.42], ["Ni", 1.3, 2, 6, 2.31, 2.39, 11.8, -0.39], ["Si", 1.93, 2, 6, 2.28, 2.33, 12.0, 0.48], ["Ni", "bulk", null, 6, 2.26, 2.34, 11.5, -0.53], ["Si", "bulk", null, 6, 2.26, 2.34, 12.3, 0.53]]}, "r²SCAN_structure": {"about": "The relaxed bicrystal, in Cartesian Å. One boundary lies at z = 12.54, and the other at about 0.", "cell": [[5.569, 0.0, 0.0], [0.0, 6.108, 0.0], [0.0, 0.0, 25.082]], "atoms": ["Ni 5.26 5.53 0.01", "Si 4.61 3.31 0.41", "Si 3.81 0.90 0.97", "Ni 3.11 4.83 1.30", "Ni 0.39 1.62 1.33", "Si 0.95 5.47 1.93", "Si 1.89 3.08 2.24", "Ni 5.22 3.76 2.73", "Ni 2.46 0.79 2.86", "Si 4.66 1.54 3.27", "Si 3.72 5.17 3.64", "Ni 0.35 5.92 4.16", "Ni 3.13 2.94 4.20", "Si 0.94 3.67 4.65", "Si 1.86 1.23 5.09", "Ni 5.23 1.97 5.53", "Ni 2.45 5.08 5.58", "Si 4.65 5.80 6.08", "Si 3.71 3.36 6.47", "Ni 0.34 4.08 6.96", "Ni 3.13 1.09 7.01", "Si 0.93 1.82 7.45", "Si 1.84 5.50 7.89", "Ni 5.23 0.11 8.34", "Ni 2.44 3.24 8.38", "Si 4.64 3.99 8.90", "Si 3.69 1.52 9.27", "Ni 0.33 2.26 9.68", "Ni 3.13 5.40 9.81", "Si 0.89 6.08 10.30", "Si 1.83 3.69 10.61", "Ni 2.40 1.43 11.21", "Ni 5.24 4.33 11.24", "Si 4.55 2.15 11.57", "Si 3.75 5.85 12.13", "Ni 3.10 3.63 12.53", "Ni 0.31 0.58 12.55", "Si 0.96 2.80 12.95", "Si 1.76 5.21 13.51", "Ni 2.46 1.28 13.85", "Ni 5.18 4.49 13.88", "Si 4.62 0.64 14.47", "Si 3.68 3.03 14.78", "Ni 0.35 2.35 15.27", "Ni 3.11 5.32 15.40", "Si 0.90 4.57 15.82", "Si 1.85 0.94 16.18", "Ni 5.22 0.19 16.71", "Ni 2.44 3.17 16.74", "Si 4.63 2.44 17.19", "Si 3.71 4.88 17.63", "Ni 0.34 4.14 18.07", "Ni 3.12 1.02 18.12", "Si 0.92 0.31 18.62", "Si 1.86 2.75 19.01", "Ni 5.23 2.03 19.50", "Ni 2.44 5.02 19.55", "Si 4.64 4.29 19.99", "Si 3.73 0.61 20.43", "Ni 0.34 6.00 20.88", "Ni 3.13 2.87 20.92", "Si 0.93 2.11 21.44", "Si 1.88 4.59 21.81", "Ni 5.24 3.85 22.22", "Ni 2.44 0.71 22.35", "Si 4.67 0.03 22.84", "Si 3.73 2.42 23.15", "Ni 3.17 4.67 23.75", "Ni 0.33 1.78 23.78", "Si 1.02 3.96 24.11", "Si 1.82 0.26 24.67", "Ni 2.47 2.48 25.07"]}, "run_times": ["search for the boundary's low forms, on the learned potential NEP89 (in LAMMPS) and the learned potential PET-MAD, 2 runs: 453 to 461 s each on 16 vCPUs (AMD EPYC, Intel Xeon).", "r²SCAN relaxation of the bulk, in our DFT code (8 atoms): 140 s on 16 vCPUs (AMD EPYC).", "r²SCAN relaxation of one form of the boundary, with single points of it and of the perfect crystal, in our DFT code (72 atoms): 146 s on 16 vCPUs (AMD EPYC).", "choice of the supercell (144 atoms): 2 s on 16 vCPUs (AMD EPYC).", "r²SCAN relaxation of the boundary's supercell, in our DFT code, 2 runs (144 atoms): 29 to 67 s each on 16 vCPUs (AMD EPYC).", "search for the weakest cut, on the learned potential PET-MAD (72 atoms): 59 s on 16 vCPUs (AMD EPYC).", "r²SCAN relaxation and single point of the cleaved cell, in our DFT code, 2 runs (72 atoms): 492 to 625 s each on 16 vCPUs (AMD EPYC).", "r²SCAN single points of the bicrystal and the perfect crystal, in our DFT code (72 atoms): 360 s on 16 vCPUs (AMD EPYC).", "PBEsol relaxation of the bulk, in our DFT code (8 atoms): 64 s on 16 vCPUs (AMD EPYC).", "PBEsol single points of the bicrystal and the perfect crystal, in our DFT code (72 atoms): 123 s on 16 vCPUs (AMD EPYC).", "PBEsol single point of the cleaved cell, in our DFT code (72 atoms): 201 s on 16 vCPUs (AMD EPYC).", "RPBE relaxation of the bulk, in our DFT code (8 atoms): 64 s on 16 vCPUs (AMD EPYC).", "RPBE single points of the bicrystal and the perfect crystal, in our DFT code (72 atoms): 144 s on 16 vCPUs (AMD EPYC).", "RPBE single point of the cleaved cell, in our DFT code (72 atoms): 273 s on 16 vCPUs (AMD EPYC)."]}